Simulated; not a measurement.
{"series": "The (312) twin boundary in C11b crystals", "what_changes": "the crystal", "about": "These values are gathered from the members' own records, and the series may have further members that aren't given here. A pair of members is compared in the methods that have both. The methods disagree on it if two put it in opposite orders, each by more than any stated margin, and it's otherwise too close to tell if one is within that margin. Signs are counted likewise. A percentage is null where the mean size is within the margin. Agreement between methods doesn't show that they're right.", "quantities": [{"quantity": "the boundary's energy, in J/m²", "methods_and_checks": ["DFT at 0 K in the DFT code, on the lowest form that a search with potentials found, but for any that was set aside. r²SCAN relaxed it, and PBEsol and RPBE are single points, scaled to their own bulk volumes. The boundary has the crystal's own composition. The parted faces keep the boundary's repeat, with no larger reconstruction, and may keep part of the boundary. A larger repeat or a further search may find a weaker cut. Our energies of conducting compounds' boundaries have no lab check, as we found no usable measurement."], "members": [{"member": "MoSi2", "r²SCAN": 2.156, "PBEsol": 2.21, "RPBE": 1.959}, {"member": "WSi2", "r²SCAN": 2.113, "PBEsol": 2.131, "RPBE": 1.877}], "agreement": {"margin": 0.02, "all methods": {"on_each_member's_sign": {"agree": 2, "disagree": 0}, "on_each_pair's_order": {"agree": 1, "disagree": 0}}, "PBEsol against r²SCAN": {"on_each_member's_sign": {"agree": 2, "disagree": 0}, "on_each_pair's_order": {"agree": 1, "disagree": 0}, "mean_difference": 0.036, "mean_absolute_difference_as_percent_of_the_mean_size": 1.7, "mean_absolute_difference_in_changes_between_members_as_percent_of_their_mean_size": 83.7}, "RPBE against r²SCAN": {"on_each_member's_sign": {"agree": 2, "disagree": 0}, "on_each_pair's_order": {"agree": 1, "disagree": 0}, "mean_difference": -0.217, "mean_absolute_difference_as_percent_of_the_mean_size": 10.1, "mean_absolute_difference_in_changes_between_members_as_percent_of_their_mean_size": 90.7}}}, {"quantity": "the work of separation, in J/m²", "methods_and_checks": ["DFT at 0 K in the DFT code, on the lowest form that a search with potentials found, but for any that was set aside. r²SCAN relaxed it, and PBEsol and RPBE are single points, scaled to their own bulk volumes. The boundary has the crystal's own composition. The parted faces keep the boundary's repeat, with no larger reconstruction, and may keep part of the boundary. A larger repeat or a further search may find a weaker cut. Our energies of conducting compounds' boundaries have no lab check, as we found no usable measurement."], "members": [{"member": "MoSi2", "r²SCAN": 2.74, "PBEsol": 3.08, "RPBE": 2.31}, {"member": "WSi2", "r²SCAN": 2.84, "PBEsol": 3.18, "RPBE": 2.4}], "agreement": {"margin": 0.04, "all methods": {"on_each_member's_sign": {"agree": 2, "disagree": 0}, "on_each_pair's_order": {"agree": 1, "disagree": 0}}, "PBEsol against r²SCAN": {"on_each_member's_sign": {"agree": 2, "disagree": 0}, "on_each_pair's_order": {"agree": 1, "disagree": 0}, "mean_difference": 0.34, "mean_absolute_difference_as_percent_of_the_mean_size": 12.2, "mean_absolute_difference_in_changes_between_members_as_percent_of_their_mean_size": 0.0}, "RPBE against r²SCAN": {"on_each_member's_sign": {"agree": 2, "disagree": 0}, "on_each_pair's_order": {"agree": 1, "disagree": 0}, "mean_difference": -0.435, "mean_absolute_difference_as_percent_of_the_mean_size": 15.6, "mean_absolute_difference_in_changes_between_members_as_percent_of_their_mean_size": 10.0}}}, {"quantity": "the excess volume, in Å³/Å²", "methods_and_checks": ["DFT at 0 K in the DFT code, on the lowest form that a search with potentials found, but for any that was set aside. r²SCAN relaxed it, and PBEsol and RPBE are single points, scaled to their own bulk volumes. The boundary has the crystal's own composition. The parted faces keep the boundary's repeat, with no larger reconstruction, and may keep part of the boundary. A larger repeat or a further search may find a weaker cut. Our energies of conducting compounds' boundaries have no lab check, as we found no usable measurement."], "members": [{"member": "MoSi2", "r²SCAN": 0.32}, {"member": "WSi2", "r²SCAN": 0.36}]}]}